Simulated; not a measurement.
{"series": "Adsorption of the chlorosilanes on Ru(0001), with a quarter layer of O in hcp hollows (2×2)", "what_changes": "the number of Cl", "about": "These values are gathered from the members' own records, and the series may have further members that aren't given here. A pair of members is compared in the methods that have both. The methods disagree on it if two put it in opposite orders, each by more than any stated margin, and it's otherwise too close to tell if one is within that margin. Signs are counted likewise. A percentage is null where the mean size is within the margin. Agreement between methods doesn't show that they're right.", "quantities": [{"quantity": "adsorption energy, in eV", "methods_and_checks": ["Plane-wave PAW DFT, with one adsorbate in a periodic slab's cell. A learned potential proposed the poses, r²SCAN+rVV10 relaxed the best, and the other functionals took its lowest structure, which they relaxed again on metals and left as it was elsewhere, so another form may be lower in them. Each value is for the lowest structure found in which the adsorbate stays whole, counted from the clean slab and the free adsorbate, and is negative for binding. A member that reacted in every start, or in effect in its lowest structure, is missing. Reactions weren't searched for and no barrier was calculated, so a member with no remark on a lower product may be only metastable too. Members can also differ in their cell, as each one's coverage shows, and unlike surfaces in their slab's thickness and in how fully they're ended."], "members": [{"member": "SiH3Cl", "note": "1.0 per nm²; Cl bonded to the surface's Ru at 2.57 Å; the search also met a lower product of a reaction, at -2.78 eV in r²SCAN+rVV10; its class is unchecked against measurements", "r²SCAN+rVV10": -0.82, "rev-vdW-DF2": -0.68, "vdW-DF2": -0.49, "RPBE": -0.03}, {"member": "SiH2Cl2", "note": "1.0 per nm²; Cl bonded to the surface's Ru at 2.56 Å; the search also met a lower product of a reaction, at -2.71 eV in r²SCAN+rVV10; its class is unchecked against measurements", "r²SCAN+rVV10": -0.83, "rev-vdW-DF2": -0.69, "vdW-DF2": -0.47}, {"member": "SiHCl3", "note": "1.0 per nm²; Si bonded to the surface's O at 1.67 Å; the search also met a lower product of a reaction, at -2.98 eV in r²SCAN+rVV10; its class is unchecked against measurements; its own record has a doubt. ", "r²SCAN+rVV10": -1.5, "vdW-DF2": -0.67}, {"member": "SiCl4", "note": "1.0 per nm²; Cl bonded to the surface's Ru at 2.61 Å; the search also met a lower product of a reaction, at -2.98 eV in r²SCAN+rVV10; its class is unchecked against measurements", "r²SCAN+rVV10": -0.79, "rev-vdW-DF2": -0.62, "vdW-DF2": -0.48}], "agreement": {"margin": 0.05, "all methods": {"on_each_member's_sign": {"agree": 3, "disagree": 0, "too_close_to_tell": 1}, "on_each_pair's_order": {"agree": 3, "disagree": 0, "too_close_to_tell": 3}}, "vdW-DF2 against r²SCAN+rVV10": {"on_each_member's_sign": {"agree": 4, "disagree": 0}, "on_each_pair's_order": {"agree": 3, "disagree": 0, "too_close_to_tell": 3}, "mean_difference": 0.458, "mean_absolute_difference_as_percent_of_the_mean_size": 46.4, "mean_absolute_difference_in_changes_between_members_as_percent_of_their_mean_size": 74.3}, "rev-vdW-DF2 against r²SCAN+rVV10": {"on_each_member's_sign": {"agree": 3, "disagree": 0}, "on_each_pair's_order": {"agree": 0, "disagree": 0, "too_close_to_tell": 3}, "mean_difference": 0.15, "mean_absolute_difference_as_percent_of_the_mean_size": 18.4, "mean_absolute_difference_in_changes_between_members_as_percent_of_their_mean_size": null}}}]}